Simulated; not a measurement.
{"property": "nucleation of a metal on a surface: a small cluster, flat against heaped", "metal": "Ag", "atoms": 3, "substrate": "bare ZrN(100)", "series": ["Ag clusters on bare ZrN(100), by the number of atoms", "Clusters of 3 atoms on bare ZrN(100), by the metal", "Clusters of 3 Ag atoms, by the substrate"], "slab": "The slab was cut from the bulk crystal, with 4 atomic layers. The lowest 2 are held at the bulk's places. Its cell has 104 atoms. ", "method": "Plane-wave PAW DFT, with a dipole correction, a 3×3 k-mesh and 0.15 eV of Gaussian smearing, from which the energies are extrapolated to none. r²SCAN+rVV10 (cutoff 510 eV) chose the structures. RPBE (510 eV) and PBEsol (510 eV) relaxed those again wherever they give a value, with no wider search. All are on r²SCAN+rVV10's lattice. In the DFT code each final energy had a search for lower electronic states with collinear spins, which doesn't try every magnetic order. There is no spin–orbit, zero-point or thermal term, and no vibrations were calculated. The free atom is in each method's lowest state, which needn't be the real atom's.", "search": "The learned potentials PET-MAD-S v1.6.0 and PET-OMat-S v1.0.0 (with D3) and a third one relaxed 370 random, grown and altered starts, and any that split or came within 4.3 Å of its periodic image was dropped. r²SCAN+rVV10 at 450 eV on a 2×2 k-mesh shifted off Γ began to relax 9 of their low structures, and went on with 4, of which 2 had the full settings. A potential also chose some of the relaxations' steps, but every structure here ends on DFT's own forces (at most 0.06 eV/Å, or 0.08 in the other relaxed methods).", "definitions": "A cluster is heaped if an atom sits on top of others, or stands over 1.2 Å above one and clearly further from the slab, so an upright one counts. Any other is called flat, and can be tilted, puckered or even three-dimensional. Either may be a saddle. One under which a bond of the slab has parted counts apart, as reacted. Reactions, alloying and defects weren't searched for. But for their difference, the energies are of the lower of flat and heaped, and a positive binding is a gain.", "known_errors": "This method missed our own marks against measurements. In r²SCAN+rVV10, dimers' binding on metals had a median error of 47% (0.09 eV; always guessing the measured median gives 34%), too strong in 6 of 14, with the right sign in 10 of 11 changes over 0.1 eV. Lone atoms' binding, nearly all on metals, had a median error of 26% (0.53 eV; always guessing the measured median gives 15%), too strong in 21 of 26, with the right sign in 48 of 62 changes over 0.1 eV. Whether the flat cluster of six is the lower gave the observed wetting in 50 of 59 pairs, and wrongly said 'wets' in 9 and 'does not wet' in 0, while guessing that metals alone are wetted gets 50. No nitride, silica or passivated face was among these. A search of twice the effort from another seed, on 25 random pairs of this sort, ended over 0.1 eV lower for 8 of 129 structures and as much higher for 1 (by at most 1.2 eV, or 11% of that one's binding against free atoms). It found 6 forms that the first hadn't, and missed 3. With a denser mesh (and a metal one layer thicker) or a wider sheet, the binding per atom of 12 clusters of four against free atoms moved by at most 0.09 eV (2%). Heaped less flat moved by at most 0.11 eV (10% of its mean size), but for one case whose new search missed the lowest heap, by 2.0 eV.", "doubts": ["Some of these results are doubtful; see the notes after them."], "energies_eV": {"binding per atom, against lone adatoms": {"r²SCAN+rVV10": 0.2, "RPBE": 0.0, "PBEsol": 0.21}, "binding of the last atom, against a lone adatom": {"r²SCAN+rVV10": 0.43, "RPBE": 0.06, "PBEsol": 0.44}, "energy per atom over the bulk metal": {"r²SCAN+rVV10": 0.85, "RPBE": 0.54, "PBEsol": 0.94}, "binding per atom, against free atoms": {"r²SCAN+rVV10": 2.32, "RPBE": 1.47, "PBEsol": 2.15}}, "agreement_on_the_sign": {"binding per atom, against lone adatoms": "too close to tell, as a value is within 0.04 eV of zero"}, "forms_not_found": {"heaped": "The potentials' search gave no heaped structure, so DFT tried none."}, "structures_in_r²SCAN+rVV10": {"surface_cell_ang": [[11.67, 0.0], [0.0, 11.67]], "flat": {"shape": "planar", "raised_atoms": 0, "distances_between_neighbours_ang": [2.77, 2.77, 2.79], "each_atom's_nearest_in_the_slab_ang": ["Zr 2.91, N 3.05, Zr 3.10, N 3.26", "N 2.86, Zr 3.02, Zr 3.03", "Zr 2.91, N 3.05, Zr 3.09, N 3.26"], "heights_over_the_clean_slab's_highest_atom_but_H_ang": [2.53, 2.51, 2.53], "largest_move_of_a_slab_atom_but_H_ang": 0.18, "bader_charge_e": -1.35, "atoms'_Hirshfeld_moments_muB": [0.0, 0.0, 0.0], "moment_of_the_cell_muB": 0.0, "work_function_eV": 3.58, "binding_within_the_cluster_lifted_off_and_frozen_eV": 2.75, "binding_of_that_frozen_cluster_to_the_slab_eV": 4.22, "distance_to_its_periodic_image_ang": 8.9, "atoms_from_its_middle_ang": ["Ag 0.71 -1.44 0.01", "Ag 0.89 1.33 -0.01", "Ag -1.60 0.12 0.01"], "nearest_slab_atoms_ang": ["N 1.48 2.22 -2.67", "Zr 0.12 -2.76 -2.52", "Zr -2.59 -0.95 -2.52", "Zr 1.91 -0.07 -2.50", "Zr -0.80 1.74 -2.50", "N -0.33 -0.49 -2.70", "N -3.06 1.33 -2.64", "N 2.40 -2.31 -2.64"]}}, "lone_adatom": {"binding_against_the_free_atom_eV": {"r²SCAN+rVV10": 2.12, "RPBE": 1.47, "PBEsol": 1.94}, "in_r²SCAN+rVV10": {"each_atom's_nearest_in_the_slab_ang": ["Zr 3.01, Zr 3.01, N 3.10, N 3.13"], "heights_over_the_clean_slab's_highest_atom_but_H_ang": [2.51], "largest_move_of_a_slab_atom_but_H_ang": 0.13, "bader_charge_e": -0.6, "atoms'_Hirshfeld_moments_muB": [0.0], "moment_of_the_cell_muB": 0.0, "work_function_eV": 2.9}}, "free_atom's_unpaired_electrons": {"r²SCAN+rVV10": 1.0, "RPBE": 1.0, "PBEsol": 1.0}, "bulk_metal_cohesive_energy_eV": {"r²SCAN+rVV10": 3.17, "RPBE": 2.02, "PBEsol": 3.09}, "clean_slab_in_r²SCAN+rVV10": {"work_function_eV": 2.29}, "other_runs": "Those of the lone adatom, the clean slab and the other references are in this pair's record of two atoms, and each smaller cluster's in its own.", "notes_on_the_results": {"doubts": ["The program questioned the state or energy of the heaped cluster of 2 in r²SCAN+rVV10 (density_in_vacuum), the heaped cluster of 2 in RPBE (density_in_vacuum) and the heaped cluster of 2 in PBEsol (density_in_vacuum)."]}, "run_times": ["relaxations with a learned potential, and not DFT, 3 runs (107 atoms): 1 to 13 s each on one shared H100.", "search for a cluster's structures on the learned potential PET-MAD-S v1.6.0 (107 atoms): 287 s on 8 vCPUs (AMD EPYC).", "search for a cluster's structures on the learned potential PET-OMat-S v1.0.0 (107 atoms): 183 s on 8 vCPUs (Intel Xeon).", "r²SCAN+rVV10 points of a first look at a cluster, in the DFT code, 4 runs (107 atoms): 78 to 89 s each on 8 vCPUs (AMD EPYC).", "r²SCAN+rVV10 points of a first look at a cluster (first steps chosen on PET-MAD-S v1.6.0, corrected to them), in the DFT code, 3 runs (107 atoms): 90 to 109 s each on 8 vCPUs (AMD EPYC).", "r²SCAN+rVV10 points of a first look at a cluster (first steps chosen on PET-OMat-S v1.0.0, corrected to them), in the DFT code, 2 runs (107 atoms): 101 to 108 s each on 8 vCPUs (AMD EPYC).", "r²SCAN+rVV10 points that relax a cluster, with the search for lower states (first steps chosen on PET-MAD-S v1.6.0, corrected to them), in the DFT code, 2 runs (107 atoms): 494 to 682 s each on 32 vCPUs (AMD EPYC).", "RPBE points that relax a cluster, with the search for lower states (first steps chosen on PET-MAD-S v1.6.0, corrected to them), in the DFT code (107 atoms): 479 s on 32 vCPUs (AMD EPYC 9755).", "PBEsol points that relax a cluster, with the search for lower states (first steps chosen on PET-MAD-S v1.6.0, corrected to them), in the DFT code (107 atoms): 512 s on 32 vCPUs (Intel Xeon).", "r²SCAN+rVV10 single points of a cluster lifted off its slab, with the search for lower states, in the DFT code (3 atoms): 64 s on 8 vCPUs (AMD EPYC)."]}